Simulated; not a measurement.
{"property": "migration barrier, by several methods", "host": "KH", "host_structure": "rock-salt", "defect": "vacancy of H", "charge": 1, "unpaired_electrons": 0, "definition": "One hop of an atom of H into the fully charged vacancy, over the shortest distance between two sites of that element (in r²SCAN's perfect crystal, 4.00 Å), counted from the lower of its two ends. It had one elastic band, and no other path or form was sought, so it needn't be the barrier to long-range diffusion. That charge needn't be the stable one.", "in_every_method": "The structures are r²SCAN's, in fixed supercells on the host's r²SCAN lattice, and the other methods' values are at those. A method shares the doubts of those that it builds on. There is no zero-point, thermal or spin–orbit term, and the two functionals have no added dispersion term. The supercells have no spin polarisation. A charged cell has a uniform background, and no correction, which would nearly cancel in a barrier.", "check_against_measurements": "The measured barriers were in cubic halides, LiH, MgO and SrTiO₃, and all but one were under 1 eV, so they say little of other oxides, nitrides or higher charges, whose errors may be several times as large.", "methods": [{"method": "r²SCAN", "program": "dft", "how": "Plane-wave PAW DFT at 520 eV, in 216 sites. The structures were relaxed with Γ alone, and the value is from single points with one mean-value k-point.", "known_error": "It missed 18 measured barriers of vacancies in simple salts and oxides by 0.10 eV on average (at worst 0.34 too low).", "barrier_eV": 0.43, "energies_of_the_band's_images_as_relaxed_eV": [0.0, 0.09, 0.32, 0.43, 0.32, 0.09, 0.0]}, {"method": "HSE06", "program": "dft", "how": "r²SCAN's value, plus the change from r²SCAN to HSE06 in self-consistent single points, in 64 sites at 520 eV with one mean-value k-point.", "known_error": "It missed 18 measured barriers of vacancies in simple salts and oxides by 0.12 eV on average (at worst 0.38 too low).", "barrier_eV": 0.43}, {"method": "RPA+ on r²SCAN's orbitals", "program": "dft", "how": "r²SCAN's value, plus the change from r²SCAN to exact exchange with random-phase correlation and a local short-range correction, evaluated once on r²SCAN's orbitals. That is for the whole cell of 64 sites at 500 eV, without the cores' correlation, at the one k-point (½, ½, 0).", "known_error": "It missed 18 measured barriers of vacancies in simple salts and oxides by 0.09 eV on average (at worst 0.33 too low). Another k-point moved its change by up to 0.24 eV in a test with a small gap, and by 0.03 or less in four others.", "barrier_eV": 0.46, "each_run_with_its_scf": ["4.3 minutes on 32 vCPUs, with 10 GiB", "3.5 minutes on 32 vCPUs, with 10 GiB"]}, {"method": "RPA+ on HSE06's orbitals", "program": "dft", "how": "HSE06's value, plus the change from HSE06 to exact exchange with random-phase correlation and a local short-range correction, evaluated once on HSE06's orbitals. That is for the whole cell of 64 sites at 500 eV, without the cores' correlation, at the one k-point (½, ½, 0).", "known_error": "It missed 18 measured barriers of vacancies in simple salts and oxides by 0.09 eV on average (at worst 0.34 too low). Other k-points moved its change by up to 0.05 eV in five hops in Si and Ge.", "barrier_eV": 0.46, "each_run_with_its_scf": ["4.5 minutes on 32 vCPUs, with 11 GiB", "4.9 minutes on 32 vCPUs, with 11 GiB"]}, {"method": "CCSD(T) embedded in RPA+", "program": "dft", "how": "The value in RPA+ on HSE06's orbitals, plus the change when coupled cluster with singles, doubles and perturbative triples replaces it for 58 electrons on and around 1 H and 7 K, in the same cell and at the same k-point. It keeps about 8 to 11 virtual natural orbitals for each occupied one, with an MP2 correction for more. The rest of the crystal stays in RPA+.", "known_error": "It missed 18 measured barriers of vacancies in simple salts and oxides by 0.09 eV on average (at worst 0.34 too low). A larger region or more virtual orbitals moved it by up to 0.03 eV in five simple closed-shell hops.", "barrier_eV": 0.46, "each_run_with_its_scf_and_rpa": ["20.2 minutes on 32 vCPUs, with 38 GiB", "22.7 minutes on 32 vCPUs, with 35 GiB"]}], "warnings_in_those_runs": {"correlation_precision": "With these settings, the correlated method runs partly below double precision."}, "structures": {"about": "r²SCAN's places in the smaller cell, in Å, of the atoms near the change, at the minimum and then at the saddle, where like atoms are paired by nearness. A star marks CCSD(T)'s region.", "unit_cell_ang": [[5.659, 0.0, 0.0], [0.0, 5.659, 0.0], [0.0, 0.0, 5.659]], "supercell_ang": [[11.317, 0.0, 0.0], [0.0, 11.317, 0.0], [0.0, 0.0, 11.317]], "atoms": ["H* 0.00 0.00 0.00 → -1.36 0.07 1.36", "K* 0.28 0.00 2.77 → 0.36 0.00 3.08", "K* -2.77 0.00 -0.28 → -3.08 0.00 -0.36", "K* 0.07 -2.84 -0.07 → -0.05 -2.87 0.05", "K* 0.07 2.84 -0.07 → -0.06 2.86 0.06", "K* 2.88 0.00 -0.09 → 3.01 0.00 -0.05", "K* 0.09 0.00 -2.89 → 0.05 0.00 -3.01", "K* -2.77 3.06 2.77 → -2.66 2.86 2.66"]}, "run_times": ["r²SCAN relaxation of the crystal, in the DFT code (8 atoms): 14 s on 16 vCPUs (AMD EPYC).", "r²SCAN relaxation, in the DFT code, 4 runs (63 to 215 atoms): 10 to 44 s each on 16 vCPUs (AMD EPYC).", "r²SCAN elastic band, in the DFT code, 2 runs (63 to 215 atoms): 27 to 89 s each on 32 vCPUs (AMD EPYC).", "r²SCAN single point, in the DFT code, 4 runs (63 to 215 atoms): 10 to 51 s each on 16 vCPUs (AMD EPYC).", "HSE06 single point, in the DFT code, 2 runs (63 atoms): 27 s each on 16 vCPUs (AMD EPYC).", "RPA+ single point on r²SCAN's orbitals, in the DFT code, 2 runs (63 atoms): 212 to 263 s each on 32 vCPUs (AMD EPYC).", "RPA+ single point on HSE06's orbitals, in the DFT code, 2 runs (63 atoms): 275 to 293 s each on 32 vCPUs (AMD EPYC).", "CCSD(T) within RPA+ single point on HSE06's orbitals, in the DFT code, 2 runs (63 atoms): 1,213 to 1,362 s each on 32 vCPUs (AMD EPYC)."]}